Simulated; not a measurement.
{"property": "segregation of a dopant, solute or vacancy to a planar fault", "host": "InP", "host_structure": "zinc-blende", "fault": "antiphase boundary on (1 1 0)", "guest": "Mn on a site of In, at a charge of −1", "series": ["Guests on sites of In at the antiphase boundary on (1 1 0) in zinc-blende InP"], "definition": "A segregation energy is that of the cell with the guest at a site, less that with it at the reference, 7.3 Å from the fault's middle. A negative one means that the fault binds the guest. The two elements change places across the boundary, so that as built like atoms bond, as many of each. As the clean fault relaxed, its two sides moved 0.7 Å sideways from the ideal structure's. The cell has a uniform background of opposite charge, and no free carriers. The record is for this charge alone, which needn't be the stable one.", "method": "r²SCAN, with plane waves and PAW, in a fixed periodic cell of 192 sites, in which the faults lie 17 Å apart and the guest 11.8 Å from its images. The learned potential PET-MAD, which knows no charge, relaxed 16 starts, with the guest or its neighbours pushed off each site. r²SCAN relaxed every atom, from each ideal site, shaken and without symmetry. The plane waves faded out smoothly about a cutoff of 480 eV, with Gaussian smearing of 0.01 eV, and energies are taken to zero width. The k-mesh was 2×2×1, shifted off Γ. The DFT code's search for lower electronic states ran on each final structure, and included magnetic ones. HSE06 and PBEsol repeated the main sites as single points on r²SCAN's structures, at 360 and 360 eV. The structures were scaled by 0.995 for PBEsol, which brings the pure host to that functional's own volume. There is no spin–orbit coupling, and no vibration or temperature. Neighbours are listed out to 3.12 Å, or to 1.22 times the nearest one's distance if that is more.", "known_errors": "No segregation energy has been checked against a measurement. Wider or longer cells moved ten guests' energies by 0.003 eV (3%) on average, and at most by 0.019. A search with about three times the starts, and harder shakes, changed one of 32 cases drawn at random by over 0.01 eV: an interstitial H, by 0.08. None of those guests had a lone pair.", "segregation_energy_on_the_site_nearest_the_fault's_middle_eV": {"r2SCAN": 0.361, "HSE06": 0.4, "PBEsol": 0.289}, "agreement": "The methods agree on the sign. They span 0.111, or 32% of their mean size.", "lowest_site_near_the_fault": {"height_ang": -3.08, "segregation_energy_eV": {"r2SCAN": -0.052, "HSE06": -0.06, "PBEsol": -0.05}}, "sites": [{"height_ang": -1.02, "segregation_energy_eV": {"r2SCAN": 0.361, "HSE06": 0.4, "PBEsol": 0.289}, "r2SCAN": {"without_the_guest": {"neighbours_ang": "1 P at 2.552, 2 P at 2.594, 1 In at 2.752", "bader_charge_e": 0.67}, "neighbours_ang": "1 P at 2.413, 2 P at 2.444, 1 In at 2.718", "move_off_the_site_ang": 0.26, "bader_charge_e": 0.89, "moment_muB": 4.34, "gap_on_a_mesh_that_misses_the_band_edges_eV": 1.01}}, {"height_ang": -3.08, "segregation_energy_eV": {"r2SCAN": -0.052, "HSE06": -0.06, "PBEsol": -0.05}, "r2SCAN": {"without_the_guest": {"neighbours_ang": "2 P at 2.554, 1 P at 2.573, 1 P at 2.616", "bader_charge_e": 0.97}, "neighbours_ang": "2 P at 2.455, 1 P at 2.474, 1 P at 2.508", "move_off_the_site_ang": 0.03, "bader_charge_e": 1.04, "moment_muB": 4.37, "gap_on_a_mesh_that_misses_the_band_edges_eV": 1.29}}, {"height_ang": -5.27, "segregation_energy_eV": {"r2SCAN": 0.001}, "r2SCAN": {"without_the_guest": {"neighbours_ang": "1 P at 2.545, 1 P at 2.551, 2 P at 2.558", "bader_charge_e": 0.97}, "neighbours_ang": "1 P at 2.440, 3 P at 2.452", "move_off_the_site_ang": 0.01, "bader_charge_e": 1.03, "moment_muB": 4.34, "gap_on_a_mesh_that_misses_the_band_edges_eV": 1.33}}, {"height_ang": -7.27, "role": "the reference", "stands_at_eV": 0.0, "r2SCAN": {"without_the_guest": {"neighbours_ang": "3 P at 2.559, 1 P at 2.564", "bader_charge_e": 0.97}, "neighbours_ang": "3 P at 2.458, 1 P at 2.465", "move_off_the_site_ang": 0.0, "bader_charge_e": 1.04, "moment_muB": 4.36, "gap_on_a_mesh_that_misses_the_band_edges_eV": 1.43}}], "clean_fault_r2SCAN": {"energy_mJ_per_m2": 469, "expansion_along_the_normal_ang": 0.007, "volume_for_each_site_ang3": 25.77}, "perfect_crystal_r2SCAN": {"space_group": "F-43m (216)", "unstrained_cell_to_which_the_indices_refer": {"a_ang": 5.907, "b_ang": 5.907, "c_ang": 5.907, "alpha": 90.0, "beta": 90.0, "gamma": 90.0}, "bulk_modulus_at_fixed_shape_and_sites_GPa": 68, "unstrained_gap_eV": 1.03}, "structures_r2SCAN": {"about": "The atoms are those nearest the guest, in Å from it, with z along the fault's normal.", "cell_ang": [[0.0, 11.814, 0.0], [-12.53, 0.0, 0.0], [0.0, 0.0, 33.429]], "at_a_height_of_-1.02_ang": ["Mn 0.000 0.000 0.000", "P 0.000 -1.470 -1.913", "P 2.046 1.319 0.217", "P -2.046 1.319 0.217", "In 0.000 -1.884 1.959", "P 2.092 2.335 2.187", "P -2.092 2.335 2.187", "In 0.000 -0.069 -4.027", "In 2.094 2.909 -1.838", "In -2.094 2.909 -1.838", "In 2.062 -2.955 -1.858", "In -2.062 -2.955 -1.858", "In 4.154 -0.170 0.190", "In -4.154 -0.170 0.190", "P 0.000 -0.743 4.319", "In 0.000 3.863 2.211", "P 2.053 -3.548 2.184", "P -2.053 -3.548 2.184", "P 2.081 1.433 -3.962", "P -2.081 1.433 -3.962"], "at_the_reference": ["Mn 0.000 0.000 0.000", "P -2.007 1.416 -0.079", "P 2.007 1.416 -0.079", "P 0.000 -1.425 -2.004", "P 0.000 -1.417 2.017", "In -2.049 -2.917 1.992", "In 2.049 -2.917 1.992", "In -2.085 2.930 1.951", "In 2.084 2.930 1.951", "In 0.000 -0.021 -4.111", "In 0.000 -0.002 4.135", "In 4.138 0.035 -0.003", "In -4.138 0.035 -0.003", "In -2.048 -2.922 -2.158", "In 2.048 -2.923 -2.158", "In -2.088 2.930 -2.118", "In 2.087 2.930 -2.118"]}, "run_times": ["r²SCAN relaxation of the perfect crystal, in the DFT code (2 atoms): 7 s on 8 vCPUs (AMD EPYC).", "a search of a boundary's structures on the learned potential PET-MAD (32 atoms): 33 s on 16 vCPUs (Intel Xeon).", "r²SCAN relaxation of a fault, with single points of it and of the perfect crystal, in the DFT code (32 atoms): 157 s on 16 vCPUs (AMD EPYC).", "a search of a guest's sites and forms on the learned potential PET-MAD (192 atoms): 53 s on 16 vCPUs (Intel Xeon).", "r²SCAN runs of the wide cell without a guest, in the DFT code, 2 runs (192 atoms): 19 to 101 s each on 16 vCPUs (AMD EPYC).", "r²SCAN relaxation and single point of a guest at one site, in the DFT code, 4 runs (192 atoms): 1,235 to 2,355 s each on 16 vCPUs (AMD EPYC, Intel Xeon).", "HSE06 single points on r²SCAN's structures, in the DFT code (192 atoms): 7,040 s on 32 vCPUs (AMD EPYC 9755).", "PBEsol search for the perfect crystal's volume, in the DFT code (2 atoms): 4 s on 8 vCPUs (AMD EPYC).", "PBEsol single points on r²SCAN's structures, in the DFT code, 3 runs (192 atoms): 215 to 401 s each on 16 vCPUs (AMD EPYC, AMD EPYC 9R45, Intel Xeon)."]}